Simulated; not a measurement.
{"formula": "LaPt4Al6", "space_group": "P-6m2", "property": "plasma frequency and Fermi velocity", "method": {"name": "r²SCAN", "program": "The DFT code and BoltzTraP2 26.3.1", "known_error": "In our tests on 28 metals, its plasma frequencies missed the measured ones by 13% in the median and were mostly too high, most of all in the magnets Fe and FeSn, at 1.7 and 2.6 times the measured."}, "notes": ["BoltzTraP2 interpolated the bands from 252 irreducible k-points. The sums over the Fermi surface are at 300 K, without spin–orbit coupling. The plasma frequency is Drude's, unscreened. All electrons are taken to have one mean free path λ, which isn't calculated. Correlations that make electrons heavier are left out."], "values": {"plasma_frequency_eV": 4.7, "rms_fermi_velocity_1e5_m_per_s": 6.22, "resistivity_times_mean_free_path_1e-16_ohm_m2": 15.1, "lowest_plasma_frequency_eV": 3.82, "highest_plasma_frequency_eV": 6.08, "resistivity_times_mean_free_path_along_best_axis_1e-16_ohm_m2": 9.69, "resistivity_times_mean_free_path_along_worst_axis_1e-16_ohm_m2": 20.9}, "structure": {"cell": {"a": 7.289, "c": 4.072}, "sites": [["La", "1a", 0, 0, 0], ["Pt", "1c", "1/3", "2/3", 0], ["Pt", "3k", 0.7983, 0.2017, 0.5], ["Al", "3j", 0.5334, 0.4666, 0], ["Al", "3k", 0.2022, 0.7978, 0.5]], "relaxed_in": "r²SCAN", "starting_structure": "a guess, made by putting other elements into another crystal's structure, and relaxing or resizing it with learned potentials"}, "ground_state": {"method": "r²SCAN", "program": "dft", "energy_above_hull_meV_per_atom": 12, "magnetic_order": "none"}, "notes_on_the_results": {"notes": ["The plasma frequency is 3.82 eV in the ab plane and 6.08 along c, with a root mean square of 4.70. On their own k-mesh, these sums have 0.37 states per eV and atom at the Fermi level.", "The resistivity times λ is 20.9 × 10⁻¹⁶ Ω m² in the ab plane and 9.69 along c, with a harmonic mean of 15.1."]}, "run_times": {"this_property": ["r²SCAN single point with band energies (11 atoms, 360 k-points, bands at 56 k-points): 23 s on 4 vCPUs (AMD EPYC).", "r²SCAN single point with band energies, 4 runs (11 atoms, 360 k-points): from 11 s (bands at 108 k-points) to 19 s (bands at 320 k-points) on 16 vCPUs (AMD EPYC), summing to 63 s.", "BoltzTraP2, band interpolation and Boltzmann transport, 3 runs (11 atoms, 6 bands): from 8 s (56 irreducible k-points) to 10 s (252 irreducible k-points) on 4 vCPUs (AMD EPYC), summing to 27 s.", "Together these used 20 vCPU-minutes."]}}